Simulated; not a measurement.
{"reaction": "Ir(acac) + HCl → IrH(acac)Cl", "what": "Oxidative addition in the gas: the metal inserts into the Cl–H bond of HCl.", "abbreviations": {"acac": "acetylacetonate, C5H7O2"}, "about": "One reaction of two uncharged molecules in the gas. The first is a precursor for atomic layer or chemical vapour deposition, a fragment of one or the product of its earlier exchanges, and the other a co-reactant, etchant, by-product or radical that it may meet. Such reactions run where doses overlap, and are only analogues of those on a surface. The reaction was listed by rule, so the same pair may react faster in another way, and its molecules may never have been made. Each is taken as a monomer, though some, such as BH3 and many of Al's, dimerise. Formulas show which atoms are joined, and no multiple bonds.", "method": {"program": "PySCF 2.15.1, in Gaussian basis sets with density fitting. Elements beyond Kr have scalar-relativistic core potentials, and lighter ones no relativity.", "search": "The learned potential OrbMol-v2 searched each molecule's shapes, conformers and spins. It sought the path from random guesses with the bonds half made, and by drawing the free molecules together, and followed each saddle down on both sides. Isomers of one complex are taken to interconvert freely.", "structures": "The lowest few forms of each molecule and the lowest path's saddles were relaxed in ωB97X-D3(BJ), in def2-TZVP with def2-SVP on C and H. So were that path's intermediates, and the reactants' complex and the deepest one where the potential binds them by over 34 kJ/mol, in one whole spin. That functional also gave the harmonic vibrations (by finite differences), the dipoles, the Mayer bond orders and the Hirshfeld charges, whose free atoms are spherical, spin-restricted Hartree–Fock ones.", "energies": "Single points on those structures in def2-TZVPD, with no counterpoise correction. ωB97M-V is the main method, and each molecule has the spin that is lowest in it. Open shells are unrestricted, and so is a singlet saddle, pair's complex or molecule with a partly filled d shell, where ωB97X-D3(BJ) finds that lower. Those states were tested for stability only in that functional, from which the others start. The d⁰ molecules of Cr, Ru and Os were tested too, unless a doubt says otherwise, but are taken as open shells only where all four functionals prefer that by 8 kJ/mol or more, since exact exchange favours it. Other singlet molecules are restricted and untested. r²SCAN has no exact exchange, and usually puts barriers too low. Spin–orbit coupling is left out, but for the levels of free O, OH and halogen atoms, which are from separate first-order PBE0 runs in our DFT code.", "CCSD(T)": "On restricted Hartree–Fock orbitals with a frozen core, in def2-TZVPP, plus MP2's change on going to def2-QZVPP. It isn't extrapolated to a complete basis. Transition metals' outer s and p shells, and the d shells of Ga to Br and In to I, are correlated in these valence bases with no counterpoise correction, which overbinds their saddles and complexes (by up to 26 kJ/mol, or 39%, in a few tests in MP2).", "thermal_terms": "Ideal gases at 1 bar, of rigid rotors with unscaled harmonic vibrations, each in one conformer. The entropy of modes under about 100 cm⁻¹ is damped by Grimme's formula. All the methods share these terms.", "rates": "Transition-state theory from the free reactants over each saddle, with Eckart's tunnelling. That is in series with their meeting, as hard spheres 5 Å across, and with the products' parting, by detailed balance with such a meeting (or for a single product, with its falling apart at kT/h). They're forward rates, in the limit of high pressure, with any complex in a steady state. An error of 10 kJ/mol changes one eightfold at 300 °C. The shared entropies' error can be tenfold too, and isn't in the spread."}, "known_errors": ["Against measurements on small molecules, ωB97M-V missed three of our five marks. Its reaction enthalpies are off by 7 kJ/mol on average (8%) in 27 cases with no transition metal, which passed, and by 20 (24%) in 14 with one, which missed. Its 16 rates of abstraction are off threefold on average, which passed. Its 12 other rates are off twentyfold, and their changes between like cases by 106%, which missed. The worst are its only two of transition metals: Ti(NMe2)4 with NH3 is ten million times too slow, for no known reason, and Fe(CO)4 with H2, which changes spin, 20,000 times too fast. Its 20 activation energies are off by 7 kJ/mol (42%), which missed. In that order CCSD(T), which lacks that Ti case, is off by 6%, 16%, elevenfold, eightfold and 21%. Four more cases have no calculated rate. Nearly all the rates are of silanes and germanes, and none is of Mo, W, Ru, Rh or Ir, nor of an exchange between centres, a silylation, an addition to an oxo or a transfer of O.", "In 47 random cases with a rate, most of them small, a separate search from other random starts gave one over ten times higher in 1 (2%), by 300,000 times, and over ten times lower in 2.", "DFT refines only the potential's lowest saddle for a stage, unless that fails. "], "molecules": {"Ir(acac)": {"spin": "singlet", "charges_e": ["Ir +0.05"], "dipole_D": 2.35, "symmetry_number": 2}, "HCl": {"spin": "singlet", "reacting_bonds": ["Cl–H 1.28 Å, order 0.99"], "charges_e": ["Cl -0.13"], "dipole_D": 1.26, "symmetry_number": 1}, "IrH(acac)Cl": {"search": "This form is from a further search, which started from a minimum that was met in seeking a path to it. It's 4 kJ/mol under the first search's in ωB97M-V, from which the path was sought.", "spin": "singlet", "other_spins_over_it_kJ_mol": {"triplet": {"ωB97M-V": 35.6, "PW6B95-D3(BJ)": 33.6, "PBE0-D3(BJ)": 26.9, "r²SCAN-D4": 11.4}}, "reacting_bonds": ["Ir–Cl 2.26 Å, order 0.95", "Ir–H 1.53 Å, order 0.99"], "charges_e": ["Ir +0.29"], "dipole_D": 6.73, "symmetry_number": 1}}, "the_parted_bond_in_the_product": "Cl–H 2.84 Å, order 0.00", "reaction_enthalpy_at_298_K_kJ_mol": {"ωB97M-V": -250.1, "PW6B95-D3(BJ)": -243.7, "PBE0-D3(BJ)": -251.2, "r²SCAN-D4": -259.6, "CCSD(T)": -243.7, "range": "15.9 kJ/mol, 6% of their mean size", "signs": "agree"}, "of_which_zero_point_kJ_mol": 6.9, "reaction_entropy_at_298_K_J_mol_K": -130.5, "ωB97M-V_reaction_free_energy_at_1_bar_kJ_mol": {"100 °C": -200.9, "200 °C": -187.1, "300 °C": -173.3, "400 °C": -159.6}, "paths": [{"whole_spin": "singlet", "tries": 80, "path": "The lowest found. A lower one may exist.", "stages": [{"no_barrier": "On the potential the free reactants can fall together into the product with no barrier. ωB97X-D3(BJ) single points at 21 places on that approach, from +3 to -265 kJ/mol over those molecules in their lowest spins, show none over 4 kJ/mol, though one between two of them wouldn't show, and that functional and basis tend to bind more than ωB97M-V does."}], "lowest_complexes_found": [{"what": "the reactants' complex", "enthalpy_over_the_free_reactants_at_298_K_kJ_mol": {"ωB97M-V": -88.1, "PW6B95-D3(BJ)": -86.3, "PBE0-D3(BJ)": -90.7, "r²SCAN-D4": -91.6, "range": "5.3 kJ/mol, 6% of their mean size", "signs": "agree"}, "entropy_at_298_K_J_mol_K": -132.6, "parting": ["Cl–H 1.29 Å, order 0.93"], "forming": ["Ir–Cl 2.35 Å, order 0.50", "Ir–H 2.80 Å, order 0.00"], "charge_on_the_first_reactants_atoms_e": -0.2}]}], "rates": {"no_saddle": "The methods enter only by the reaction's free energy, so their agreement says nothing of the rate's error.", "°C": [100, 200, 300, 400], "log10_rate_constant_cm3_per_molecule_and_s": {"hard spheres": [-9.4, -9.4, -9.3, -9.3]}, "ωB97M-V_log10_chance_per_collision": [0.0, 0.0, 0.0, 0.0], "ωB97M-V_limited_at_300_°C_by": "the reactants' meeting, so this is only a ceiling, and the need to line up can make the real rate far lower"}, "doubts": ["A single product has to lose its energy in collisions, so at a reactor's low pressure the rate can be far lower, or the product may fall apart in another way."], "run_times": ["search over shapes, conformers and spins, with the learned potential OrbMol-v2, 3 runs (2 to 17 atoms): 10 to 56 s each on 4 vCPUs (AMD EPYC, Intel Xeon).", "ωB97X-D3(BJ) relaxations and vibrations, and single points in four functionals, in PySCF, 2 runs (15 to 17 atoms): 2,078 to 5,775 s each on 8 vCPUs (AMD EPYC).", "ωB97X-D3(BJ) relaxations and vibrations, and single points in four functionals, in PySCF (2 atoms): 8 s on 4 vCPUs (AMD EPYC).", "search for a reaction's path, with the learned potential OrbMol-v2 (17 atoms): 249 s on 16 vCPUs (Intel Xeon).", "ωB97X-D3(BJ) single points along a path, in PySCF (17 atoms): 852 s on 8 vCPUs (AMD EPYC).", "ωB97X-D3(BJ) relaxation of a complex, its vibrations, and single points in four functionals, in PySCF (17 atoms): 1,781 s on 8 vCPUs (AMD EPYC).", "CCSD(T) in a triple-zeta basis, and MP2 in that and a quadruple-zeta one, in PySCF, 2 runs (15 to 17 atoms): 4,053 to 5,675 s each on 32 vCPUs (AMD EPYC).", "CCSD(T) in a triple-zeta basis, and MP2 in that and a quadruple-zeta one, in PySCF (2 atoms): 4 s on 4 vCPUs (AMD EPYC).", "ωB97X-D3(BJ) relaxations and vibrations, and single points in four functionals, in PySCF (17 atoms): 792 s on 16 vCPUs (AMD EPYC)."]}